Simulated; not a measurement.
{"film": "amorphous Ga₂O₃", "defect": "one added F", "series": "Added F atoms in amorphous Ga₂O₃, from site to site", "method": "Plane-wave PAW DFT in our DFT code, at the one k-point (¼, ¼, ¼) and at the film's own fixed lattice. r²SCAN found the structures, with the middle of a smooth cutoff at 330 eV in the searches and then at 540 eV. HSE06, DD-PBE0 and HISS are single points at those structures, at 510 eV. DD-PBE0 has 1/ε∞ = 0.307 of exact exchange, by the film's calculated ε∞, and HISS is a double range-separated hybrid. An even number of electrons was relaxed without spin, and then tested for a lower magnetic state in r²SCAN, but not in the hybrids. \"HSE06, relaxed\" is no single point, but has each structure converged again in HSE06. At each charge DFT relaxed starting structures about the site. Where a first round of those gave a form of the wanted sort, with an even number of electrons, a learned potential proposed more. The lowest form of that sort was taken, which needn't be the lowest in the cell. Where hops were searched, it then settled, step by step, into any lower minimum that it reaches with its charge kept, either over less than 0.2 eV or, if that minimum is no hop away, by a way no higher than its lowest hop. The film wasn't annealed about it. Only the ion F⁻ was searched, between the film's atoms or in the place of an O that it pushes out. The first starts lay within about 3.5 Å of the chosen O, and were followed wherever they relaxed to. A hop moves the defect by over 1.5 Å, or changes which anions are bonded to each other. It keeps its charge all the way, and in r²SCAN has a barrier back of at least 0.15 eV. Ways on which the charge leaves for a band weren't aimed at, and don't count. A move of under 2.5 Å counts only if the ion both loses a metal and gains one. Changing places with an O was hardly searched. A hop may only cross the void that it's in, and leaving that can take several times as much, so the lowest doesn't show how mobile it is. A hop's barrier is r²SCAN's highest saddle over the start, with no zero-point energy or correction for images. Where it has several, those within 0.1 eV of that one were tested too, and some lower ones, as where its prefactor is large. Its rate adds the waiting time over any of them that lengthens the wait by a quarter or more in some method. An untested one may still be the slowest. A rate is along that one way, and counts no time in any minimum but the start. A hop's end may fall further. A single hop may be undone, so these aren't the activation energies of diffusion. Climbing-image nudged elastic bands (NEBs) ran towards the likeliest neighbouring minima. A saddle was sought at each hump, and any that converged was relaxed down both sides, until saddles, or NEBs with no hump, joined the two ends, or a few rounds had run. The lowest hops found are given, with each sort of end in turn. Rates are from harmonic transition-state theory with quantum modes and no thermal expansion, times Skodje and Truhlar's tunnelling factor for a parabolic barrier. A prefactor is one saddle's rate divided by exp(−barrier/kT), so it includes the zero-point energy, which the barrier leaves out. Every method's rate has r²SCAN's prefactor, in which any other mode within 15 cm⁻¹ of zero counts as 15. The modes are the whole cell's, at the lower cutoff. Structures and charges are r²SCAN's. A way that was still unjoined after a few rounds of NEBs was dropped, unless those put it under every joined hop, in which case more were run. In, Ga and Zn count as bonded to O, F or N within 2.65, 2.35 and 2.5 Å, and to Cl within 0.35 more. Two anions are bonded within 2.1 Å, or 2.3 with Cl. A metal's count of O leaves out an added O₂. Its bond to O is broken or made if it passes that length by 0.15 Å on both sides.", "film's_making": "The film is modelled by 8 cubic, periodic and stoichiometric cells of 180 atoms, with no surface and no hydrogen of their own. A learned potential cooled each from a melt, at 10 K/ps from 1,900 to 700 K, at no pressure. r²SCAN relaxed the cells to zero pressure, though a cube keeps a shear stress of about 1 GPa, and aged them: it put a vacancy (neutral, and +2) or a proton at each O, or a hydride beside each metal atom, relaxed, undid that and relaxed again, and kept any form that was over 0.04 eV lower with no O–O or metal–metal bond. A wider search can still find lower ones. A sputtered or ALD film isn't made so, and its structure may differ.", "known_errors": "At 14 sites of seven such defects in two compositions, r²SCAN's search was repeated with about twice the starts and paths. Two, of F and Cl in an O's place, found lower starts and hadn't ended. Of the others' 14 lowest barriers, eight stayed within 0.05 eV, and six fell, by 3 to 23%, so a lower hop is often missed. Converged again in cells four times as large, in r²SCAN at the lower cutoff, 13 barriers moved by 0.06 eV (root mean square; 4% of their mean), and one of them by about 20%. Another, which moves 26 atoms, didn't converge there. At the same structures, 94 r²SCAN barriers, none of them O₂'s, differed in VASP by 0.05 eV (root mean square; 4% of their mean), and the oxide ion's by 9%. Against the RPA at the same structures, 131 barriers of F, Cl, N₂ and the oxide ion differed by 8% in r²SCAN, 4% in HSE06, 5% in DD-PBE0 and 14% in HISS (root mean squares, over their mean of 1.3 eV). These defects' prefactors weren't tested, and nor was the harmonic approximation.", "lab_check": "We know of no measured barrier or rate that is surely this defect's, so these values are unchecked.", "cell": {"atoms": "Ga72 O108", "side_Å": 12.95, "film's_density_g/cm³": 5.26}, "site": "cell 1, site 80, an O that was chosen at random, apart from its cell's others", "charges": [{"charge": "−1", "start": {"it_is": "a fluoride ion", "its_anions": [{"atom": "F", "its_metals_(and_how_many_O_each_has)": "Ga at 2.03 Å (4 O), Ga at 2.08 Å (5 O)", "Bader_charge_e": -0.8}]}, "search": "21 relaxations at neighbouring places, 23 NEBs and 35 saddles, some of which may be the same", "hops": [{"hop": "F moves to another place", "its_move_Å": 3.63, "its_metals": {"kept": "none", "lost": "Ga2", "gained": "Ga2"}, "saddles_on_the_way": 1, "film's_change": {"furthest_move": "F by 3.63 Å", "move_over_0.5_Å": "1 F"}, "saddle": {"its_unstable_mode_moves_most": "F", "its_anions": [{"atom": "F", "its_metals_(and_how_many_O_each_has)": "Ga at 1.89 Å (4 O)", "Bader_charge_e": -0.8}], "atoms_within_3.5_Å_of_the_moving_F_xyz": "F 0.00 0.00 0.00; Ga -1.32 -0.10 1.35; Ga -1.21 -0.27 -2.10; O 0.27 -1.38 -2.04; O -1.22 1.81 1.28; O -2.53 -0.38 -0.03; O -0.60 -1.38 2.43; O -1.13 -2.66 0.07; Ga 0.32 -2.81 -0.96; Ga -2.02 2.29 -0.29; O -1.93 1.41 -1.95", "imaginary_wavenumber_cm⁻¹": 98}, "end": {"it_is": "a fluoride ion", "its_anions": [{"atom": "F", "its_metals_(and_how_many_O_each_has)": "Ga at 1.94 Å (4 O), Ga at 2.01 Å (4 O)", "Bader_charge_e": -0.78}]}, "end_over_the_start_eV": {"r²SCAN": 0.3, "HSE06": 0.26, "DD-PBE0": 0.25, "HISS": 0.25, "HSE06, relaxed": 0.26}, "barrier_eV": {"r²SCAN": 0.8, "HSE06": 0.76, "DD-PBE0": 0.77, "HISS": 0.81, "HSE06, relaxed": 0.76}, "barrier's_range_across_methods": {"eV": 0.05, "percent_of_their_mean": 6}, "zero-point_change_eV": -0.02, "rates": {"100 °C": {"prefactor_THz": 34.0, "log10_of_the_rate_per_second": {"r²SCAN": 2.8, "HSE06": 3.3, "DD-PBE0": 3.1, "HISS": 2.6, "HSE06, relaxed": 3.3}, "range_in_decades": 0.7}, "250 °C": {"prefactor_THz": 34.0, "log10_of_the_rate_per_second": {"r²SCAN": 5.9, "HSE06": 6.2, "DD-PBE0": 6.1, "HISS": 5.8, "HSE06, relaxed": 6.2}, "range_in_decades": 0.5}, "400 °C": {"prefactor_THz": 34.0, "log10_of_the_rate_per_second": {"r²SCAN": 7.6, "HSE06": 7.9, "DD-PBE0": 7.7, "HISS": 7.5, "HSE06, relaxed": 7.9}, "range_in_decades": 0.4}}}, {"hop": "F moves to another place", "its_move_Å": 2.45, "its_metals": {"kept": "none", "lost": "Ga2", "gained": "Ga2"}, "saddles_on_the_way": 1, "film's_change": {"furthest_move": "F by 2.45 Å", "move_over_0.5_Å": "1 F, 2 O and 1 Ga", "bonds_broken": "2 Ga–O", "bonds_made": "1 Ga–O"}, "saddle": {"its_unstable_mode_moves_most": "F", "its_anions": [{"atom": "F", "its_metals_(and_how_many_O_each_has)": "Ga at 2.03 Å (5 O), Ga at 2.08 Å (4 O)", "Bader_charge_e": -0.79}], "atoms_within_3.5_Å_of_the_moving_F_xyz": "F 0.00 0.00 0.00; Ga -1.54 1.26 0.40; Ga 1.22 1.19 1.19; O -0.26 2.37 -0.48; O -0.47 1.38 2.06; O 1.95 -0.48 1.64; O -2.68 0.23 -0.69; Ga 0.98 2.01 -1.73; O 2.47 2.14 -0.05; O -0.46 -1.54 2.86; O 2.28 0.88 -2.36; O -2.71 0.25 2.11; Ga -1.28 0.13 3.21", "imaginary_wavenumber_cm⁻¹": 91}, "end": {"it_is": "a fluoride ion", "its_anions": [{"atom": "F", "its_metals_(and_how_many_O_each_has)": "Ga at 1.95 Å (4 O), Ga at 1.99 Å (5 O)", "Bader_charge_e": -0.78}]}, "end_over_the_start_eV": {"r²SCAN": 1.0, "HSE06": 0.93, "DD-PBE0": 0.89, "HISS": 0.85, "HSE06, relaxed": 0.93}, "barrier_eV": {"r²SCAN": 1.37, "HSE06": 1.34, "DD-PBE0": 1.34, "HISS": 1.37, "HSE06, relaxed": 1.34}, "barrier's_range_across_methods": {"eV": 0.04, "percent_of_their_mean": 3}, "zero-point_change_eV": 0.0, "rates": {"100 °C": {"prefactor_THz": 7.3, "log10_of_the_rate_per_second": {"r²SCAN": -5.7, "HSE06": -5.2, "DD-PBE0": -5.3, "HISS": -5.7, "HSE06, relaxed": -5.3}, "range_in_decades": 0.5}, "250 °C": {"prefactor_THz": 8.0, "log10_of_the_rate_per_second": {"r²SCAN": -0.3, "HSE06": 0.0, "DD-PBE0": 0.0, "HISS": -0.3, "HSE06, relaxed": 0.0}, "range_in_decades": 0.3}, "400 °C": {"prefactor_THz": 8.4, "log10_of_the_rate_per_second": {"r²SCAN": 2.6, "HSE06": 2.9, "DD-PBE0": 2.9, "HISS": 2.6, "HSE06, relaxed": 2.9}, "range_in_decades": 0.3}}}], "barriers_of_the_other_hops_that_were_found,_in_r²SCAN_at_the_lower_cutoff_eV": [1.45, 1.72, 1.76, 2.07]}], "note_on_the_runs": "A run of rough relaxations has up to four, with the time of all and the steps of the longest.", "run_times": ["rough r²SCAN relaxations of a search, in our DFT code, 6 runs (181 atoms): 72 to 2,746 s each on 4 vCPUs (AMD EPYC, Intel Xeon).", "rough r²SCAN bands, with their saddles and descents, in our DFT code, 23 runs (181 atoms): 226 to 9,829 s each on 4 vCPUs (AMD EPYC, AMD EPYC 9755, Intel Xeon).", "r²SCAN saddle search and single point, in our DFT code, 2 runs (181 atoms): 328 to 785 s each on 8 vCPUs (AMD EPYC 9755, Intel Xeon).", "single points in HSE06, DD-PBE0, HISS, with the search for lower states, in our DFT code, 4 runs (181 atoms): 38 to 65 s each on one H100.", "HSE06 saddle search and single point, in our DFT code, 2 runs (181 atoms): 27 to 30 s each on one H100.", "r²SCAN relaxation and single point, in our DFT code, 2 runs (181 atoms): 246 to 253 s each on 8 vCPUs (AMD EPYC, AMD EPYC 9755).", "HSE06 relaxation and single point, in our DFT code, 2 runs (181 atoms): 27 to 28 s each on one H100.", "the whole cell's rough r²SCAN force constants, by finite differences, in our DFT code, 3 runs (181 atoms): 221 to 222 s each on one H100."]}